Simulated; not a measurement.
{"formula": "Ra2Rh3O8", "space_group": "P-1", "property": "effective masses", "method": {"name": "r²SCAN without spin–orbit coupling or phonons, as the bare bands' conductivity masses, averaged over each edge's carriers at 300 K", "program": "The DFT code and BoltzTraP2 26.3.1"}, "notes": ["A carrier's mass is the harmonic mean over directions.", "The distance to the next band is the least at one k-point, among the states within 0.1 eV of the edge.", "Spin–orbit coupling on its heavy atoms can change the masses markedly.", "The moments are held in their order, which a real crystal may have lost at 300 K. Another order, even of nearly the same energy, can halve or double a heavy mass.", "The remaining notes are on the crystal's structure and ground state.", "Nearly all the compounds of Ra from which the hull is built are copies of like elements' compounds, so a missing competing phase is likelier than usual.", "The magnetic orders were compared without spin–orbit coupling, which is strong on Rh, and can change which is lowest.", "r²SCAN can choose the wrong magnetic order, or give one to a crystal that really has none."], "caution": "Some of these results are doubtful; see the notes after them.", "values": {"electron_mass_mₑ": 5.6, "electron_masses_by_direction_mₑ": {"at 12° from [011]": 3.6, "at 17° from b": 5.7, "at 3° from the normal to the bc plane": 12}, "electron_density_of_states_mass_mₑ": 4.4, "effective_density_of_conduction_states_at_300_K_per_cm3": 2.3e+20, "distance_to_the_next_conduction_band_of_its_spin_eV": 0.04, "hole_mass_mₑ": 4.3, "hole_masses_by_direction_mₑ": {"at 18° from a": 3.4, "at 18° from b": 4.0, "at 6° from the normal to the ab plane": 6.7}, "hole_density_of_states_mass_mₑ": 7.0, "effective_density_of_valence_states_at_300_K_per_cm3": 4.6e+20, "distance_to_the_next_valence_band_of_its_spin_eV": 0.0}, "structure": {"cell": {"a": 5.396, "b": 6.32, "c": 6.848, "alpha": 115.08, "beta": 107.53, "gamma": 90.51}, "sites": [["Ra", "2i", 0.1791, 0.7136, 0.4368], ["Rh", "1a", 0, 0, 0], ["Rh", "2i", 0.4964, 0.2528, 0.998], ["O", "2i", 0.1164, 0.701, 0.8384], ["O", "2i", 0.1276, 0.1222, 0.8182], ["O", "2i", 0.401, 0.0782, 0.1738], ["O", "2i", 0.4841, 0.5799, 0.1922]], "relaxed_in": "r²SCAN", "starting_structure": "a guess, made by putting other elements into another crystal's structure, with its cell estimated from like compounds, by learned potentials and a fit to DFT's volumes"}, "ground_state": {"method": "r²SCAN", "program": "dft", "energy_above_hull_meV_per_atom": 71, "magnetic_order": "antiferromagnetic"}, "notes_on_the_results": {"notes": ["The gap of these bands, 0.31 eV, is well under HSE06's, 1.51, but HSE06 can overstate the gaps of such compounds, so either may be the nearer.", "The real crystal may be a metal, without these band edges.", "The magnetic cell is twice as large as the crystal's primitive cell. That folds the bands, so the next band can be the same one, brought from another wavevector.", "The remaining notes are on the crystal's structure and ground state.", "The crystal's relaxation began in space group C2/m with 13 atoms in the primitive cell, and didn't keep that symmetry.", "Against the structure on which the magnetic orders were first compared, the lowest one's relaxation strains the crystal by up to 2.3% and shifts atoms by up to 0.10 Å.", "Without a U, the gap in r²SCAN of a compound with moments on an open d shell can be several times too narrow."], "on_the_method": {"known_error": "We have no test on magnets or on bands as narrow as its electrons' and holes', whose masses depend strongly on the functional, and whose real carriers often hop as small polarons."}}, "run_times": {"this_property": ["r²SCAN single point with band energies, 6 runs (26 atoms, 120 k-points, spin-polarised): from 1.7 min (bands at 1 k-point) to 7.6 min (bands at 320 k-points) on 16 vCPUs (Intel Xeon), summing to 26 min.", "BoltzTraP2, band interpolation and Boltzmann transport (26 atoms, 16 bands, 562 irreducible k-points): 15 s on 4 vCPUs (AMD EPYC).", "Together these used 7.0 vCPU-hours."]}}